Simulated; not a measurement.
{"film": "amorphous Ga₂O₃", "defect": "an oxygen vacancy", "series": "Oxygen vacancies in amorphous Ga₂O₃, from site to site", "method": "Plane-wave PAW DFT in our DFT code, at the one k-point (¼, ¼, ¼) and at the film's own fixed lattice. r²SCAN found the structures, with the middle of a smooth cutoff at 330 eV in the searches and then at 540 eV. HSE06, DD-PBE0 and HISS are single points at those structures, at 510 eV. DD-PBE0 has 1/ε∞ = 0.307 of exact exchange, by the film's calculated ε∞, and HISS is a double range-separated hybrid. An even number of electrons was relaxed without spin, and then tested for a lower magnetic state in r²SCAN, but in the hybrids only at saddles with a narrow gap. \"HSE06, relaxed\" is no single point, but has each structure converged again in HSE06. At each charge DFT relaxed starting structures about the site, and for a full shell that stayed there a learned potential proposed more. The lowest form at the site was taken, which needn't be the lowest in the cell. Where hops were searched, it then settled, step by step, into any lower minimum that it reaches with its electrons kept, either over less than 0.2 eV or, if that minimum is no hop away, by a way no higher than its lowest hop. Values are for the settled form unless they say otherwise. A vacancy lies at that O site of the perfect film which is left over when all O are matched to those by the least movement, so it can move while trapped electrons stay on some of the same metals. An ionised one often settles at another site, and its main level then includes that move. Annealing, which wasn't done, would let an ionised one find lower sites and the glass close up further about it, and so raise its levels. A hop moves an O or H by over 1.5 Å to another site, or changes what an H is bonded to. It keeps any trapped electrons at every minimum and saddle on its way, and in r²SCAN has a barrier back of at least 0.15 eV. Its barrier is r²SCAN's highest saddle over the start, with no zero-point energy or correction for images. Where it has several, those within 0.1 eV of that one were tested too, and some lower ones, as where its prefactor is large. Its rate adds the waiting time over any of them that lengthens the wait by a quarter or more in some method. An untested one may still be the slowest. A rate is along that one way, and counts no time in any minimum but the start. A hop's end may fall further. A single hop may be undone, so these aren't the activation energies of diffusion. Climbing-image nudged elastic bands (NEBs) ran towards the likeliest neighbouring minima. A saddle was sought at each hump, and any that converged was relaxed down both sides, until saddles, or NEBs with no hump, joined the two ends, or a few rounds had run. The lowest hops found are given, with each sort of end in turn. Rates are from harmonic transition-state theory with quantum modes and no thermal expansion, times Skodje and Truhlar's tunnelling factor for a parabolic barrier. A prefactor is one saddle's rate divided by exp(−barrier/kT), so it includes the zero-point energy, which the barrier leaves out. Every method's rate has r²SCAN's prefactor, in which any other mode within 15 cm⁻¹ of zero counts as 15. The modes are the whole cell's, at the lower cutoff. Structures and charges are r²SCAN's. In, Ga and Zn count as bonded to O within 2.65, 2.35 and 2.5 Å, and to H within 2.45, 2.2 and 2.25. A bond to O is broken or made if it passes that by 0.15 Å on both sides. Coordinates are in Å from the O, the vacant site, the H or the middle of two H.", "film's_making": "The film is modelled by 8 cubic, periodic and stoichiometric cells of 180 atoms, with no surface and no hydrogen of their own. A learned potential cooled each from a melt, at 10 K/ps from 1,900 to 700 K, at no pressure. r²SCAN relaxed the cells to zero pressure, though a cube keeps a shear stress of about 1 GPa, and aged them: it put a vacancy (neutral, and +2) or a proton at each O, or a hydride beside each metal atom, relaxed, undid that and relaxed again, and kept any form that was over 0.04 eV lower with no O–O or metal–metal bond. A wider search can still find lower ones. A sputtered or ALD film isn't made so, and its structure may differ.", "known_errors": "At 34 sites r²SCAN's search was repeated with twice the effort and another seed. Of their 50 lowest barriers, 37 stayed within 0.05 eV. The rest moved by a median of 24%, and three several-fold, mostly as the defect began in another form. At the full cutoff and with opposite finite differences, 12 hops' r²SCAN prefactors moved by 0.08 of a decade (root mean square; 20%), but the harmonic approximation itself wasn't tested. Converged again in cells eight times as large, in r²SCAN at the lower cutoff, 61 barriers moved by 0.10 eV (root mean square; 12% of their mean), and most where the defect rearranges the film widely. Nine more had saddles whose filled level lay over r²SCAN's conduction edge or within 0.3 eV of it, and at least four of those ionised. Even with their electrons kept at the defect, the nine fell by 25% on average (17% in HSE06 at those structures), and two by over 75%. At the same structures, 31 r²SCAN barriers differed in VASP by 0.05 eV (root mean square; 6%). Against the RPA at the same structures, 36 barriers of defects with H were on average 12% lower in r²SCAN, and 7 to 8% in HSE06 and DD-PBE0, while HISS's scattered by 12%. For 24 of bare vacancies, the root mean square difference was 5% in HSE06 and DD-PBE0, 10% in r²SCAN and 14% in HISS. ", "lab_check": "We found no measured barrier or rate that is known to be this defect's, so these values are unchecked. Models of films' anneals and transistors' drift that were built on like calculations have missed their tests against measurements.", "cell": {"atoms": "Ga72 O108", "side_Å": 12.8, "film's_density_g/cm³": 5.26}, "site": "cell 7, site 131 (Ga3), an O that was chosen at random, apart from its cell's others", "charges": [{"charge": "+2", "start": {"vacant_O_site_in_the_perfect_film": {"its_metals_(and_how_many_O_each_has)": "Ga at 1.87 Å (4 O), Ga at 1.88 Å (4 O), Ga at 1.90 Å (5 O)", "Bader_charge_e": -1.32, "electron's_potential_energy_over_the_mean_at_O_eV": -0.08}}, "search": "13 relaxations at neighbouring places, 35 NEBs and 33 saddles", "hops": [{"hop": "the vacancy moves", "saddles_on_the_way": 1, "film's_change": {"furthest_move": "O by 1.89 Å", "move_over_0.5_Å": "3 O and 3 Ga", "bonds_broken": "3 Ga–O", "bonds_made": "3 Ga–O"}, "saddle": {"its_unstable_mode_moves_most": "Ga", "moving_O's_metals": "Ga at 1.83 Å (4 O), Ga at 1.86 Å (4 O)", "atoms_within_3.5_Å_of_the_moving_O_xyz": "O 0.00 0.00 0.00; Ga 0.04 0.42 1.78; Ga 0.51 -1.76 -0.26; Ga -0.59 1.71 -1.52; O -2.17 1.55 -0.48; O 0.37 -1.74 -2.08; O 1.71 -0.30 2.23; O -1.37 1.45 2.24; O -0.70 -2.94 0.64; O 0.88 1.77 -2.57; O -1.58 0.46 -2.90; Ga -3.22 0.13 -0.98; O -0.65 -0.80 3.24; O -2.98 -1.60 -0.52; O 2.08 -2.75 0.08; O 0.33 3.37 -0.72", "imaginary_wavenumber_cm⁻¹": 72}, "end": {"metals_about_the_emptied_site": "Ga3"}, "end_over_the_start_eV": {"r²SCAN": -0.03, "HSE06": -0.05, "DD-PBE0": -0.1, "HISS": -0.15, "HSE06, relaxed": -0.05}, "barrier_eV": {"r²SCAN": 0.53, "HSE06": 0.55, "DD-PBE0": 0.55, "HISS": 0.57, "HSE06, relaxed": 0.55}, "barrier's_range_across_methods": {"eV": 0.03, "percent_of_their_mean": 6}, "repeats": [{"method": "r²SCAN in VASP 6.6.1, with its usual PAW potentials (In_d, Ga_d, Zn, O and H), at 600 eV and at the same k-point and structures. Where a filled level lies within 0.5 eV of the conduction edge, the lower of a singlet and a triplet is taken. A charged cell's PBEsol start warns of BRMIX, as it begins from neutral atoms.", "barrier_eV": 0.58}], "zero-point_change_eV": 0.01, "rates": {"100 °C": {"prefactor_THz": 1.4, "log10_of_the_rate_per_second": {"r²SCAN": 4.9, "HSE06": 4.7, "DD-PBE0": 4.6, "HISS": 4.5, "HSE06, relaxed": 4.8}, "range_in_decades": 0.4}, "250 °C": {"prefactor_THz": 1.5, "log10_of_the_rate_per_second": {"r²SCAN": 7.0, "HSE06": 6.9, "DD-PBE0": 6.8, "HISS": 6.7, "HSE06, relaxed": 6.9}, "range_in_decades": 0.3}, "400 °C": {"prefactor_THz": 1.5, "log10_of_the_rate_per_second": {"r²SCAN": 8.2, "HSE06": 8.1, "DD-PBE0": 8.0, "HISS": 7.9, "HSE06, relaxed": 8.1}, "range_in_decades": 0.2}}}, {"hop": "the vacancy moves", "saddles_on_the_way": 3, "at_the_highest": "a rearrangement on the way", "film's_change": {"furthest_move": "O by 1.70 Å", "move_over_0.5_Å": "6 O and 4 Ga", "bonds_broken": "10 Ga–O", "bonds_made": "4 Ga–O"}, "saddle": {"its_unstable_mode_moves_most": "Ga", "moving_O's_metals": "Ga at 1.81 Å (5 O), Ga at 1.82 Å (4 O)", "atoms_within_3.5_Å_of_the_moving_O_xyz": "O 0.00 0.00 0.00; Ga -0.57 -1.30 1.12; Ga -1.14 1.15 -0.84; Ga 1.95 1.38 1.17; O -0.18 2.68 -0.57; O 1.28 -2.55 0.55; O -2.21 -0.63 1.83; O -1.26 -2.71 0.05; O 2.49 1.69 -0.52; O 0.65 2.22 2.07; O 2.32 -0.86 -2.03; O -2.86 1.49 -0.17; Ga 0.88 -0.37 -3.09; O 0.49 1.45 -2.99; Ga 2.42 -2.20 -0.82; O -0.76 -1.24 -3.12", "imaginary_wavenumber_cm⁻¹": 86}, "end": {"metals_about_the_emptied_site": "Ga3"}, "end_over_the_start_eV": {"r²SCAN": 0.94, "HSE06": 0.87, "DD-PBE0": 0.82, "HISS": 0.71, "HSE06, relaxed": 0.87}, "barrier_eV": {"r²SCAN": 1.15, "HSE06": 1.07, "DD-PBE0": 1.01, "HISS": 0.91, "HSE06, relaxed": 1.06}, "barrier's_range_across_methods": {"eV": 0.24, "percent_of_their_mean": 23}, "zero-point_change_eV": 0.07, "rates": {"100 °C": {"prefactor_THz": 0.77, "log10_of_the_rate_per_second": {"r²SCAN": -3.6, "HSE06": -2.5, "DD-PBE0": -1.8, "HISS": -0.3, "HSE06, relaxed": -2.4}, "range_in_decades": 3.2}, "250 °C": {"prefactor_THz": 1.2, "log10_of_the_rate_per_second": {"r²SCAN": 1.0, "HSE06": 1.8, "DD-PBE0": 2.3, "HISS": 3.4, "HSE06, relaxed": 1.9}, "range_in_decades": 2.3}, "400 °C": {"prefactor_THz": 1.5, "log10_of_the_rate_per_second": {"r²SCAN": 3.6, "HSE06": 4.2, "DD-PBE0": 4.6, "HISS": 5.4, "HSE06, relaxed": 4.2}, "range_in_decades": 1.8}}}, {"hop": "the vacancy moves", "saddles_on_the_way": 3, "film's_change": {"furthest_move": "O by 2.18 Å", "move_over_0.5_Å": "9 O and 4 Ga", "bonds_broken": "10 Ga–O", "bonds_made": "11 Ga–O"}, "saddle": {"its_unstable_mode_moves_most": "O", "moving_O's_metals": "Ga at 1.86 Å (4 O), Ga at 2.09 Å (6 O), Ga at 2.12 Å (5 O), Ga at 2.26 Å (5 O)", "atoms_within_3.5_Å_of_the_moving_O_xyz": "O 0.00 0.00 0.00; Ga -0.02 -1.50 1.10; Ga -0.96 1.17 -1.44; Ga 1.65 1.33 0.19; Ga 1.19 -0.80 -1.75; O 2.44 -0.29 -0.39; O 0.68 2.14 -1.17; O -2.57 0.10 -0.89; O -0.46 -0.33 -2.71; O -1.50 -2.38 0.52; O 1.28 -2.68 0.42; Ga -2.34 -1.71 -1.02; O 0.39 -1.22 2.87; O 1.91 1.73 2.02", "imaginary_wavenumber_cm⁻¹": 119}, "end": {"metals_about_the_emptied_site": "Ga3"}, "end_over_the_start_eV": {"r²SCAN": -0.02, "HSE06": -0.12, "DD-PBE0": -0.23, "HISS": -0.38, "HSE06, relaxed": -0.11}, "barrier_eV": {"r²SCAN": 1.52, "HSE06": 1.49, "DD-PBE0": 1.47, "HISS": 1.48, "HSE06, relaxed": 1.5}, "barrier's_range_across_methods": {"eV": 0.06, "percent_of_their_mean": 4}, "zero-point_change_eV": 0.03, "rates": {"100 °C": {"prefactor_THz": 1.1, "log10_of_the_rate_per_second": {"r²SCAN": -8.5, "HSE06": -8.1, "DD-PBE0": -7.8, "HISS": -8.0, "HSE06, relaxed": -8.2}, "range_in_decades": 0.8}, "250 °C": {"prefactor_THz": 1.3, "log10_of_the_rate_per_second": {"r²SCAN": -2.6, "HSE06": -2.3, "DD-PBE0": -2.0, "HISS": -2.1, "HSE06, relaxed": -2.3}, "range_in_decades": 0.5}, "400 °C": {"prefactor_THz": 1.4, "log10_of_the_rate_per_second": {"r²SCAN": 0.8, "HSE06": 1.0, "DD-PBE0": 1.2, "HISS": 1.1, "HSE06, relaxed": 1.0}, "range_in_decades": 0.4}}}]}, {"charge": "0", "start": {"vacant_O_site_in_the_perfect_film": {"its_metals_(and_how_many_O_each_has)": "Ga at 1.87 Å (4 O), Ga at 1.88 Å (4 O), Ga at 1.90 Å (5 O)", "Bader_charge_e": -1.32, "electron's_potential_energy_over_the_mean_at_O_eV": -0.08}, "trapped_electrons": {"of_the_highest_filled_level": "Ga with 3 O has 21% (and gains 0.75 e), Ga with 3 O has 15% (and gains 0.48 e)", "closest_of_those_metals": "Ga–Ga at 2.46 Å, against 3.49 in the perfect film"}}, "search": "14 relaxations at neighbouring places, 27 NEBs and 28 saddles", "ionising": "It can give electrons to the conduction band. In r²SCAN the lowest such way found has its top 1.63 eV over the start. That is only an upper bound, and has no rate, since the band lies well over its true edge at this k-point. That way is lower than any hop that was found at this charge, so in r²SCAN it would probably ionise first.", "hops": [{"hop": "the vacancy moves", "saddles_on_the_way": 2, "film's_change": {"furthest_move": "O by 1.60 Å", "move_over_0.5_Å": "4 O and 1 Ga", "bonds_broken": "1 Ga–O", "bonds_made": "3 Ga–O"}, "saddle": {"its_unstable_mode_moves_most": "O", "moving_O's_metals": "Ga at 1.82 Å (4 O), Ga at 1.83 Å (4 O)", "atoms_within_3.5_Å_of_the_moving_O_xyz": "O 0.00 0.00 0.00; Ga 0.17 -0.20 1.80; Ga -0.89 1.45 -0.67; Ga -1.97 -1.40 -0.57; O -1.73 0.00 2.29; O 1.67 -2.26 0.61; O 0.13 2.94 -0.41; O -0.32 -0.95 -3.03; Ga 1.26 -0.02 -2.95; O -2.55 1.97 0.07; O -1.15 -3.10 -0.34; O 2.73 -0.48 -1.91; O 0.15 -1.76 2.88; O -1.83 1.65 -2.35; O 0.86 1.79 -2.78; Ga 2.82 -1.87 -0.73", "imaginary_wavenumber_cm⁻¹": 216}, "end": {"trapped_electrons": {"of_the_highest_filled_level": "Ga with 3 O has 28% (and gains 0.86 e), Ga with 4 O has 12% (and gains 0.33 e)", "closest_of_those_metals": "Ga–Ga at 2.59 Å, against 3.37 in the perfect film"}, "metals_about_the_emptied_site": "Ga3"}, "end_over_the_start_eV": {"r²SCAN": 1.45, "HSE06": 1.44, "DD-PBE0": 1.46, "HISS": 1.51, "HSE06, relaxed": 1.44}, "barrier_eV": {"r²SCAN": 1.93, "HSE06": 2.17, "DD-PBE0": 2.4, "HISS": 2.68, "HSE06, relaxed": 2.18}, "barrier's_range_across_methods": {"eV": 0.75, "percent_of_their_mean": 33}, "repeats": [{"method": "r²SCAN in VASP 6.6.1, with its usual PAW potentials (In_d, Ga_d, Zn, O and H), at 600 eV and at the same k-point and structures. Where a filled level lies within 0.5 eV of the conduction edge, the lower of a singlet and a triplet is taken. A charged cell's PBEsol start warns of BRMIX, as it begins from neutral atoms.", "barrier_eV": 1.95}], "zero-point_change_eV": -0.06, "rates": {"100 °C": {"prefactor_THz": 180.0, "log10_of_the_rate_per_second": {"DD-PBE0": -18.1}}, "250 °C": {"prefactor_THz": 140.0, "log10_of_the_rate_per_second": {"DD-PBE0": -9.0}}, "400 °C": {"prefactor_THz": 130.0, "log10_of_the_rate_per_second": {"DD-PBE0": -3.8}}}, "notes": ["At the saddle, in r²SCAN, HSE06, HISS and relaxed HSE06, the highest filled level lies over the conduction edge or within 0.3 eV of it, so in a larger cell the band may take its electrons."]}, {"hop": "the vacancy moves", "saddles_on_the_way": 3, "film's_change": {"furthest_move": "O by 3.00 Å", "move_over_0.5_Å": "5 O and 2 Ga", "bonds_broken": "6 Ga–O", "bonds_made": "7 Ga–O"}, "saddle": {"its_unstable_mode_moves_most": "O", "moving_O's_metals": "Ga at 1.90 Å (4 O), Ga at 1.95 Å (6 O), Ga at 2.22 Å (4 O)", "atoms_within_3.5_Å_of_the_moving_O_xyz": "O 0.00 0.00 0.00; Ga 0.84 1.50 -0.80; Ga -1.44 -1.04 -0.80; Ga 1.72 -0.21 1.38; O 2.39 0.98 0.15; O -0.35 2.56 0.15; O -1.26 -2.15 0.84; O 0.26 -2.22 -1.47; Ga 1.31 -0.92 -2.32; O 1.96 -1.96 0.78; Ga -0.39 2.00 2.11; Ga -1.75 -1.02 2.18; Ga 0.34 -3.02 0.37; O -1.96 0.81 2.35; O -3.17 -0.35 -0.08; O -2.01 -0.47 -2.58; O 1.45 1.90 -2.50", "imaginary_wavenumber_cm⁻¹": 235}, "end": {"trapped_electrons": {"of_the_highest_filled_level": "Ga with 3 O has 29% (and gains 0.87 e), Ga with 5 O has 12% (and gains 0.31 e)", "closest_of_those_metals": "Ga–Ga at 2.66 Å, against 3.18 in the perfect film"}, "metals_about_the_emptied_site": "Ga3"}, "end_over_the_start_eV": {"r²SCAN": 0.54, "HSE06": 0.54, "DD-PBE0": 0.53, "HISS": 0.5, "HSE06, relaxed": 0.55}, "barrier_eV": {"r²SCAN": 2.83, "HSE06": 3.19, "DD-PBE0": 3.43, "HISS": 3.72, "HSE06, relaxed": 3.18}, "barrier's_range_across_methods": {"eV": 0.88, "percent_of_their_mean": 27}, "zero-point_change_eV": -0.12, "rates": {"100 °C": {"prefactor_THz": 2900.0, "log10_of_the_rate_per_second": {"DD-PBE0": -30.9, "HSE06, relaxed": -27.5}, "range_in_decades": 3.5}, "250 °C": {"prefactor_THz": 1900.0, "log10_of_the_rate_per_second": {"DD-PBE0": -17.8, "HSE06, relaxed": -15.3}, "range_in_decades": 2.5}, "400 °C": {"prefactor_THz": 1500.0, "log10_of_the_rate_per_second": {"DD-PBE0": -10.5, "HSE06, relaxed": -8.6}, "range_in_decades": 1.9}}, "notes": ["At the saddle, in r²SCAN, HSE06 and HISS, the highest filled level lies over the conduction edge or within 0.3 eV of it, so in a larger cell the band may take its electrons.", "At the saddle, in HSE06, DD-PBE0 and HISS, two electrons are unpaired, though the structure was found without spin.", "At the saddle, the program warns of gap_may_close in HSE06.", "Its prefactor is unusually large, as the modes are much softer at the saddle. The harmonic rate may be too high, or another of its saddles may limit it."]}]}], "note_on_the_runs": "A run of rough relaxations has up to four, with the time of all and the steps of the longest.", "run_times": ["rough r²SCAN relaxations of a search, in our DFT code, 8 runs (179 atoms): 98 to 737 s each on 8 vCPUs (AMD EPYC).", "rough r²SCAN bands, with their saddles and descents, in our DFT code, 62 runs (179 atoms): 149 to 1,778 s each on 8 vCPUs (AMD EPYC).", "r²SCAN saddle search and single point, in our DFT code, 6 runs (179 atoms): 316 to 848 s each on 8 vCPUs (AMD EPYC).", "single points in HSE06, DD-PBE0, HISS, with the search for lower states, in our DFT code, 8 runs (179 atoms): 33 to 211 s each on one H200.", "HSE06 saddle search and single point, in our DFT code, 4 runs (179 atoms): 24 to 28 s each on one H200.", "r²SCAN relaxation and single point, in our DFT code, 5 runs (179 atoms): 169 to 296 s each on 8 vCPUs (AMD EPYC).", "HSE06 relaxation and single point, in our DFT code, 4 runs (179 atoms): 17 to 24 s each on one H200.", "the whole cell's rough r²SCAN force constants, by finite differences, in our DFT code, 6 runs (179 atoms): 175 to 196 s each on one H200.", "single points in HSE06, DD-PBE0, HISS, with the search for lower states, in our DFT code, 2 runs (179 atoms): 46 to 243 s each on one H100.", "HSE06 saddle search and single point, in our DFT code (179 atoms): 33 s on one H100.", "HSE06 relaxation and single point, in our DFT code (179 atoms): 25 s on one H100.", "the whole cell's rough r²SCAN force constants, by finite differences, in our DFT code (179 atoms): 217 s on one H100."]}